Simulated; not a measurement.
{"formula": "CsTcF6", "space_group": "R-3m", "property": "effective masses", "method": {"name": "r²SCAN without spin–orbit coupling or phonons, as the bare bands' conductivity masses, averaged over each edge's carriers at 300 K", "program": "The DFT code and BoltzTraP2 26.3.1"}, "notes": ["A carrier's mass is the harmonic mean over directions.", "The distance to the next band is the least at one k-point, among the states within 0.1 eV of the edge.", "The masses are averaged over magnetic domains.", "A density-of-states mass is that of one band with both spins which would hold as many carriers.", "The moments are held in their order, which a real crystal may have lost at 300 K. Another order, even of nearly the same energy, can halve or double a heavy mass.", "Coordinates of k are in the reciprocal axes of the conventional cell.", "The remaining notes are on the crystal's structure and ground state.", "r²SCAN can choose the wrong magnetic order, or give one to a crystal that really has none."], "caution": "Some of these results are doubtful; see the notes after them.", "structure": {"cell": {"a": 8.014, "c": 7.992}, "sites": [["Cs", "3a", 0, 0, 0], ["Tc", "3b", 0, 0, 0.5], ["F", "18h", 0.11, 0.89, 0.6366]], "relaxed_in": "r²SCAN", "starting_structure": "a guess, made by putting other elements into another crystal's structure, and relaxing or resizing it with learned potentials"}, "values": {"electron_mass_mₑ": 12, "electron_masses_by_direction_mₑ": {"in the ab plane": 12, "along c": 14}, "electron_density_of_states_mass_mₑ": 6.5, "effective_density_of_conduction_states_at_300_K_per_cm3": 4.2e+20, "conduction_bottom_at": "zone-boundary point k = (0.5, 0.5, 0)", "distance_to_the_next_conduction_band_of_its_spin_eV": 4.17, "distance_to_the_conduction_bottom_of_the_other_spin_eV": 0.93, "hole_mass_mₑ": 24, "hole_masses_by_direction_mₑ": {"in the ab plane": 23, "along c": 27}, "hole_density_of_states_mass_mₑ": 10, "effective_density_of_valence_states_at_300_K_per_cm3": 8.3e+20, "valence_top_at": "zone-boundary point k = (0.5, 0.5, 0)", "distance_to_the_next_valence_band_of_its_spin_eV": 0.0, "distance_to_the_valence_top_of_the_other_spin_eV": 2.65}, "ground_state": {"method": "r²SCAN", "program": "dft", "energy_above_hull_meV_per_atom": 0, "magnetic_order": "ferromagnetic", "kind_of_order_is_decided_in_this_method": false}, "notes_on_the_results": {"notes": ["The gap of these bands, 0.30 eV, is well under HSE06's, 1.96, so their edges may be other states than the real ones, or have other shapes.", "The remaining notes are on the crystal's structure and ground state.", "The magnetic order is undecided, since the lowest states are too close to rank with confidence.", "A distortion to a lower symmetry shifts atoms by up to 0.03 Å, which is averaged out in the structure that is given.", "Without a U, the gap in r²SCAN of a compound with moments on an open d shell can be several times too narrow."], "on_the_method": {"known_error": "We have no test on magnets or on bands as narrow as its electrons' and holes', whose masses depend strongly on the functional, and whose real carriers often hop as small polarons."}}, "run_times": {"this_property": ["r²SCAN single point with band energies, 4 runs (8 atoms, 288 k-points, spin-polarised): from 8 s (bands at 109 k-points) to 17 s (bands at 320 k-points) on 16 vCPUs, summing to 51 s.", "BoltzTraP2, band interpolation and Boltzmann transport (8 atoms, 3 bands, 259 irreducible k-points): 3 s on 4 vCPUs (AMD EPYC).", "Together these used 14 vCPU-minutes."]}}